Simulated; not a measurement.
{"material": "Pm-3m LaSn₃(110) on P3₂21 SiO₂(01-11)", "family": "metals on semiconductors and insulators", "design": {"substrate": "SiO2", "film": "LaSn3", "fit": 1}, "method": "One abrupt interface between two stoichiometric slabs in vacuum, at 0 K, with the film strained to the substrate. Indices are on the axes of each space group's standard setting. Each crystal was relaxed beforehand in r²SCAN+rVV10 in VASP. The learned potential PET-MAD ranked its faces and endings, and with D3 chose the arrangement, and but for magnetic metals and some other magnets set the film's thinning and inner displacements and each slab's far face, which DFT holds as they are. r²SCAN+rVV10 in our DFT code (PAW, 480 eV, dipole correction) relaxed up to 6 Å on each side of the interface, and the same atoms of each slab alone, for up to three pairs of endings. The values are those of the pair with the highest work of separation less the cost of its two cuts, which is the potential's less what the bare slabs gain in DFT. Band edges are those of the unstrained bulk crystals in HSE06, plus any spin–orbit shift from r²SCAN in VASP, lined up by the atoms' potentials in each slab's middle, and followed to the interface along any field there.", "check_against_measurements": {"summary": "The barriers were compared with published measurements on 249 pairs, whatever face was measured and with a pair's two barriers related by its measured gap, and were 0.45 eV off for electrons and 0.53 for holes (root mean square), with the largest misses on wide gaps. Their differences between two substrates under one metal beat predicting none, though for electrons only narrowly without the gaps of over 5 eV, but those between two metals on one substrate didn't: they were 0.44 eV off against 0.38, though 70% of those measured at 0.2 eV or more had the right sign. The works were compared with those of 62 pairs, mostly from liquid drops on ceramics or glass and then raised by 28% (the median by which the solid metals' calculated surface energies exceed their liquids' measured surface tensions), and were 0.76 J/m² too high on average, most of all on nitrides, SiC and diamond, and their differences were worse than predicting none (1.04 against 0.54 J/m²). The dipole is unchecked. Where two metals' barriers were calculated to differ by 0.65 eV or more, the measured difference was typically a third of that, so a ranking of metals is the calculation's, and may not hold in real contacts. The 25 electron barriers that were calculated at 0.6 eV or less, with 1.5 eV or more for holes, were 0.5 eV too low on average. About a fifth of the library was added after this comparison: most of its magnets, ordered alloys and semimetals, every crystal of over 24 atoms, and those with Pr, Nd or a noble gas. Eleven electron barriers with those metals, seven of them Cr's, were then 0.77 eV off, or 0.43 without Cr on BN, which was 2.2 eV too low. Three more were stopped unfinished.", "properties": {"electron barrier": {"bar": "missed, with an error in a change of substrate of 0.63 eV, against a bar of 0.40 and 1.31 for predicting no change", "least_change_taken_as_resolved": "0.65 eV"}, "hole barrier": {"bar": "missed, with an error in a change of substrate of 0.80 eV, against a bar of 0.40 and 1.71 for predicting no change", "least_change_taken_as_resolved": "0.8 eV"}}, "failed": {"a barrier's change between two metals on one substrate": "an error of 0.44 eV, against a bar of 0.40 and 0.38 for predicting no change", "work of separation": "an error in a change of 1.04 J/m², against a bar of 0.45 and 0.54 for predicting no change"}}, "known_limit": "Against measurements of liquid metals on crystals with a gap, this method's works of separation did worse than predicting no change. They are those of ideal, clean faces, and can be many times the measured ones, above all on diamond, SiC and nitrides.", "warnings": ["Nothing tests how far the two crystals would react in time, or whether this interface could be grown. Other faces, endings or oxygen contents can give very different values."], "caution": "Some of these results are doubtful; see the notes after them.", "substrate": {"formula": "SiO2", "space_group": "P3_221", "lattice_lengths_A": [4.874, 4.874, 5.383], "face": "(01-11)", "cells_in_the_ending": 1, "outer_planes_before_relaxing": "O, SiO at 0.9 Å, SiO₂ at 1.3 Å, SiO at 1.7 Å", "on_the_relaxed_bare_face": "each element's outermost atom lies at a depth of 0.0 Å for O and 0.9 Å for Si", "hse06_gap_eV": 7.86, "r2scan_rvv10_gap_without_spin_orbit_coupling_eV": 6.59, "spin_orbit_coupling_included": false, "bare_ionisation_energy_eV": 9.2, "bare_electron_affinity_eV": 1.34}, "film": {"formula": "LaSn3", "space_group": "Pm-3m", "lattice_lengths_A": [4.781, 4.781, 4.781], "face": "(110)", "cells_in_the_ending": 1, "outer_planes_before_relaxing": "LaSn, Sn₂ at 1.7 Å", "on_the_relaxed_bare_face": "each element's outermost atom lies at a depth of 0.0 Å for Sn and 0.3 Å for La", "note": "The lattice lengths are the unstrained crystal's, and the bare levels the strained film's.", "bare_work_function_eV": 3.33}, "fit": "2 cells of LaSn₃(110) on 2 of SiO₂(01-11), with [001] along [2-1-10], in 66.7 Å² and 140 atoms; the film is strained by +1.9% and +1.2% in the plane and −1.0% along its normal", "values": {"electron_barrier_eV": 2.7, "hole_barrier_eV": 5.17, "work_of_separation_J_per_m2": 1.27, "shortest_distance_across_A": 2.22, "interface_dipole_eV": -0.7}, "standard_errors": {"electron_barrier_eV": 0.08, "hole_barrier_eV": 0.08, "interface_dipole_eV": 0.08}, "definitions": {"electron_barrier_eV": "The substrate's conduction edge less the Fermi level.", "hole_barrier_eV": "The Fermi level less the substrate's valence edge.", "work_of_separation_J_per_m2": "The energy to part the interface into two relaxed slabs, with the film still strained.", "shortest_distance_across_A": "The shortest distance between an atom of the substrate and one of the film.", "interface_dipole_eV": "How far joining raises the film's levels against the substrate's, from where a common vacuum level puts them.", "standard_errors": "Rough allowances for tied endings, a field in a slab, charge in r²SCAN's bands or a semimetal's gap on the k-mesh. They aren't statistical, and leave out the method's own error."}, "search": ["the learned potential PET-MAD, with D3's dispersion, relaxed 32 placings of 3 pairs of endings, and has a work of separation of 1.94 J/m² for this one", "SiO₂ ends, before relaxing and in one cell of its face, in O, SiO at 0.9 Å, SiO₂ at 1.3 Å, SiO at 1.7 Å", "LaSn₃ ends, before relaxing and in one cell of its face, in LaSn, Sn₂ at 1.7 Å"], "other_endings": ["in the same DFT with LaSn₃ ending in Sn, LaSn at 1.7 Å (the cut goes through a plane of Sn₂, and leaves it partly filled, with Sn), which ranks 0.28 J/m² behind: electron barrier 3.06 eV, hole barrier 4.81 eV, dipole −0.24 eV and work of separation 1.01 J/m², with a bare work function of 4.15 eV for LaSn₃ and La–O nearest across (its joined cell's furthest atom, of Sn, moved 2.99 Å; less sure, for a field in a slab, states deep in a bare slab's gap, a rearranged joined cell, a rearranged bare slab and a slab that may have changed form)", "in the same DFT with LaSn₃ ending in Sn₂, LaSn at 1.7 Å, which ranks 0.54 J/m² behind: electron barrier 3.69 eV, hole barrier 4.17 eV, dipole −0.83 eV and work of separation 0.73 J/m², with a bare work function of 4.20 eV for LaSn₃ and La–O nearest across (its joined cell's furthest atom, of La, moved 1.40 Å; less sure, for a field in a slab, states deep in a bare slab's gap, a rearranged joined cell and a rearranged bare slab)"], "bonding": "shortest distance across 2.22 Å (La–O, the film's atom first); contacts within 1.17 times their covalent radii and 0.7 Å of both atoms' shortest: La–O 6.0 per nm² at 2.22–2.82 Å, Sn–Si 3.0 per nm² at 2.60–2.61 Å", "structure": {"cell_A": [[4.874, 0.0, 0.0], [0.0, 13.681, 0.0], [0.0, 0.0, 46.08]], "symbols": "O Si O O Si O O Si O O Si O O Si O O Si O O Si O O Si O O Si O O Si O O Si O O Si O O Si O O Si O O Si O O Si O O Si O O Si O O Si O O Si O O Si O O Si O O Si O O Si O O Si O O Si O O Si O O Si O O Si O O Si O O Si O O Si O O Si O O Si O O Si O O Si O Sn Sn La Sn Sn Sn La Sn Sn Sn La Sn Sn Sn La Sn Sn Sn La Sn Sn Sn La Sn Sn Sn La Sn Sn Sn La Sn", "substrate_atoms": 108, "positions_from_the_learned_potential_A": [[3.54, 5.48, 7.11], [3.81, 0.56, 9.08], [1.81, 3.47, 7.91], [4.76, 1.62, 8.37], [2.73, 4.82, 8.22], [2.3, 0.99, 8.92], [1.65, 5.86, 9.01], [1.31, 2.27, 8.79], [3.58, 4.31, 9.58], [1.1, 2.71, 10.35], [3.59, 4.7, 11.11], [4.15, 0.84, 11.02], [4.59, 5.97, 11.4], [0.17, 2.24, 11.55], [2.18, 5.14, 11.75], [4.02, 3.39, 11.98], [1.16, 6.33, 11.97], [1.11, 1.92, 12.8], [1.11, 6.65, 13.54], [1.13, 2.18, 14.4], [4.11, 5.11, 14.55], [2.09, 3.44, 14.72], [0.17, 6.4, 14.83], [4.53, 2.52, 14.95], [1.67, 0.85, 15.12], [3.57, 3.78, 15.27], [1.11, 6.16, 16.12], [3.54, 4.04, 16.86], [1.13, 6.42, 17.72], [1.67, 2.51, 17.87], [4.53, 0.84, 18.04], [2.61, 3.8, 18.15], [4.53, 6.76, 18.27], [1.67, 5.08, 18.44], [1.13, 1.18, 18.59], [3.54, 3.55, 19.44], [1.11, 1.44, 20.19], [3.55, 3.81, 21.03], [1.64, 6.76, 21.12], [4.5, 5.08, 21.35], [0.18, 1.21, 21.47], [2.07, 4.15, 21.57], [4.11, 2.49, 21.77], [1.12, 5.42, 21.84], [1.12, 1.0, 22.78], [1.1, 5.73, 23.44], [1.19, 1.23, 24.36], [4.13, 4.12, 24.44], [2.17, 2.43, 24.79], [0.23, 5.39, 24.74], [4.59, 1.51, 25.02], [4.17, 6.73, 25.13], [3.65, 2.85, 25.33], [1.1, 5.2, 26.06], [1.11, 12.32, 7.11], [1.37, 7.4, 9.08], [4.25, 10.31, 7.91], [2.32, 8.46, 8.37], [0.29, 11.66, 8.22], [4.74, 7.83, 8.92], [4.08, 12.7, 9.01], [3.75, 9.11, 8.79], [1.14, 11.15, 9.58], [3.54, 9.55, 10.35], [1.16, 11.54, 11.11], [1.71, 7.68, 11.02], [2.15, 12.81, 11.4], [2.61, 9.08, 11.55], [4.62, 11.98, 11.75], [1.58, 10.23, 11.98], [3.6, 13.17, 11.97], [3.54, 8.76, 12.8], [3.54, 13.49, 13.54], [3.57, 9.02, 14.4], [1.67, 11.96, 14.55], [4.53, 10.28, 14.72], [2.61, 13.24, 14.83], [2.09, 9.36, 14.95], [4.11, 7.69, 15.12], [1.13, 10.62, 15.27], [3.54, 13.0, 16.12], [1.11, 10.88, 16.86], [3.57, 13.26, 17.72], [4.11, 9.35, 17.87], [2.09, 7.68, 18.04], [0.17, 10.64, 18.15], [2.09, 13.6, 18.27], [4.11, 11.92, 18.44], [3.57, 8.02, 18.59], [1.11, 10.39, 19.44], [3.54, 8.28, 20.19], [1.13, 10.66, 21.03], [4.13, 13.6, 21.21], [2.09, 11.92, 21.35], [2.58, 8.03, 21.44], [4.54, 11.0, 21.62], [1.68, 9.33, 21.77], [3.56, 12.26, 21.9], [3.45, 7.72, 22.78], [3.48, 12.57, 23.49], [3.58, 8.04, 24.34], [1.75, 10.97, 24.66], [4.6, 9.28, 24.55], [2.69, 12.28, 24.85], [2.15, 8.38, 25.05], [1.63, 13.54, 25.15], [1.12, 9.63, 25.31], [3.67, 12.23, 26.09], [2.69, 5.21, 38.96], [2.68, 1.26, 38.97], [0.25, 3.25, 37.49], [0.25, 6.67, 37.61], [2.7, 1.58, 35.81], [2.69, 4.9, 35.8], [0.26, 6.67, 34.19], [0.26, 3.25, 34.19], [2.69, 4.96, 32.52], [2.69, 1.54, 32.52], [0.28, 3.2, 30.91], [0.21, 6.67, 30.93], [2.61, 1.37, 29.26], [2.72, 5.11, 29.37], [0.38, 6.63, 27.64], [4.43, 3.2, 27.79], [2.69, 12.05, 38.96], [2.68, 8.1, 38.97], [0.25, 10.09, 37.49], [0.25, 13.51, 37.61], [2.7, 8.43, 35.81], [2.69, 11.74, 35.8], [0.26, 13.51, 34.19], [0.26, 10.09, 34.19], [2.69, 11.8, 32.52], [2.69, 8.38, 32.52], [0.24, 10.08, 30.94], [0.17, 13.49, 30.85], [2.79, 8.44, 29.16], [2.65, 11.87, 29.32], [0.14, 13.4, 27.42], [0.54, 10.0, 27.81]], "relaxed_positions_A": [[3.54, 5.48, 7.11], [3.81, 0.56, 9.08], [1.81, 3.47, 7.91], [4.76, 1.62, 8.37], [2.73, 4.82, 8.22], [2.3, 0.99, 8.92], [1.65, 5.86, 9.01], [1.31, 2.27, 8.79], [3.58, 4.31, 9.58], [1.1, 2.71, 10.35], [3.59, 4.7, 11.11], [4.15, 0.84, 11.02], [4.59, 5.97, 11.4], [0.17, 2.24, 11.55], [2.18, 5.14, 11.75], [4.02, 3.39, 11.98], [1.16, 6.33, 11.97], [1.11, 1.92, 12.8], [1.11, 6.65, 13.54], [1.13, 2.18, 14.4], [4.11, 5.11, 14.55], [2.09, 3.44, 14.72], [0.17, 6.4, 14.83], [4.53, 2.52, 14.95], [1.67, 0.85, 15.12], [3.57, 3.78, 15.27], [1.11, 6.16, 16.12], [3.54, 4.04, 16.86], [1.13, 6.42, 17.72], [1.67, 2.51, 17.87], [4.53, 0.84, 18.04], [2.61, 3.8, 18.15], [4.53, 6.76, 18.27], [1.67, 5.08, 18.44], [1.13, 1.18, 18.59], [3.54, 3.55, 19.44], [1.11, 1.44, 20.19], [3.55, 3.82, 21.04], [1.64, 6.76, 21.1], [4.5, 5.09, 21.32], [0.18, 1.21, 21.49], [2.07, 4.16, 21.56], [4.11, 2.49, 21.77], [1.11, 5.44, 21.85], [1.13, 1.0, 22.78], [1.09, 5.75, 23.43], [1.18, 1.25, 24.38], [4.14, 4.15, 24.45], [2.17, 2.46, 24.78], [0.24, 5.42, 24.76], [4.58, 1.54, 24.98], [4.18, 6.75, 25.12], [3.64, 2.87, 25.35], [1.13, 5.25, 26.05], [1.11, 12.32, 7.11], [1.37, 7.4, 9.08], [4.25, 10.31, 7.91], [2.32, 8.46, 8.37], [0.29, 11.66, 8.22], [4.74, 7.83, 8.92], [4.08, 12.7, 9.01], [3.75, 9.11, 8.79], [1.14, 11.15, 9.58], [3.54, 9.55, 10.35], [1.16, 11.54, 11.11], [1.71, 7.68, 11.02], [2.15, 12.81, 11.4], [2.61, 9.08, 11.55], [4.62, 11.98, 11.75], [1.58, 10.23, 11.98], [3.6, 13.17, 11.97], [3.54, 8.76, 12.8], [3.54, 13.49, 13.54], [3.57, 9.02, 14.4], [1.67, 11.96, 14.55], [4.53, 10.28, 14.72], [2.61, 13.24, 14.83], [2.09, 9.36, 14.95], [4.11, 7.69, 15.12], [1.13, 10.62, 15.27], [3.54, 13.0, 16.12], [1.11, 10.88, 16.86], [3.57, 13.26, 17.72], [4.11, 9.35, 17.87], [2.09, 7.68, 18.04], [0.17, 10.64, 18.15], [2.09, 13.6, 18.27], [4.11, 11.92, 18.44], [3.57, 8.02, 18.59], [1.11, 10.39, 19.44], [3.54, 8.28, 20.19], [1.13, 10.67, 21.04], [4.14, 13.6, 21.18], [2.1, 11.93, 21.32], [2.58, 8.03, 21.46], [4.54, 11.02, 21.61], [1.68, 9.33, 21.76], [3.56, 12.28, 21.9], [3.46, 7.71, 22.77], [3.48, 12.6, 23.47], [3.59, 8.06, 24.34], [1.76, 11.0, 24.62], [4.61, 9.31, 24.5], [2.69, 12.3, 24.85], [2.16, 8.42, 25.01], [1.63, 13.55, 25.14], [1.12, 9.66, 25.3], [3.69, 12.25, 26.07], [2.69, 5.11, 39.1], [2.68, 1.17, 39.11], [0.25, 3.15, 37.63], [0.25, 6.57, 37.76], [2.7, 1.49, 35.95], [2.69, 4.81, 35.95], [0.25, 6.57, 34.34], [0.25, 3.15, 34.34], [2.69, 4.86, 32.66], [2.69, 1.44, 32.66], [0.28, 3.13, 31.02], [0.15, 6.61, 31.03], [2.59, 1.35, 29.34], [2.72, 5.02, 29.46], [0.41, 6.57, 27.71], [4.42, 3.14, 27.83], [2.69, 11.96, 39.1], [2.68, 8.01, 39.11], [0.25, 9.99, 37.63], [0.25, 13.41, 37.76], [2.7, 8.33, 35.95], [2.69, 11.65, 35.95], [0.25, 13.41, 34.34], [0.25, 9.99, 34.34], [2.69, 11.7, 32.66], [2.69, 8.28, 32.66], [0.26, 10.0, 31.04], [0.12, 13.4, 30.95], [2.82, 8.49, 29.13], [2.66, 11.77, 29.39], [0.11, 13.33, 27.51], [0.51, 9.96, 27.81]], "largest_force_eV_per_A": 0.075}, "notes_on_the_results": {"warnings": ["The slab of SiO₂ carries a field, by which its levels are put 0.56 eV higher at the interface than in its middle. The values are less sure for that.", "Alone, the slab of SiO₂ has states deep in its gap, as a face that isn't fully reconstructed does. Its bare levels, the dipole and the work may therefore be far from a real surface's, and so may the line-up where the crystals hardly bond.", "Alone, the slab of SiO₂ has rearranged, moving an atom of O by 1.9 Å. Its bare levels are that slab's, and the work is measured against it."]}, "run_times": ["structure search with the learned potential PET-MAD and D3 (140 atoms): 383 s on 16 vCPUs (AMD EPYC).", "r²SCAN+rVV10 potentials and edges of a bulk crystal in our DFT code (9 atoms): 8 s on 16 vCPUs (AMD EPYC).", "HSE06 band edges of a bulk crystal in our DFT code (9 atoms): 16 s on 16 vCPUs (AMD EPYC).", "r²SCAN+rVV10 relaxation of a slab in our DFT code, 7 runs (32 to 140 atoms): 42 to 515 s each on 16 vCPUs (AMD EPYC, Intel Xeon).", "r²SCAN+rVV10 single point of a slab in our DFT code, 7 runs (32 to 140 atoms): 33 to 357 s each on 16 vCPUs (AMD EPYC, Intel Xeon)."]}